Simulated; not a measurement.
{"solid": "CoO", "about": "A crystal that was tested as a rival to conductors in their atomic layer deposition. It may be unstable, or no solid at these temperatures. It was relaxed from 3 structures of databases, of which the lowest goes on, with no shaking. No other forms were searched, so this needn't be the lowest or the usual one.", "method": "Plane-wave PAW DFT, with no Hubbard U or spin–orbit coupling. rev-vdW-DF2 made the structures, and the other functionals are single points on those. Each energy had a search for lower electronic states, and is extrapolated to no smearing. optB88-vdW is close kin to rev-vdW-DF2, so their agreement shows little, and RPBE has no dispersion, which leaves layered and molecular crystals strained or unbound. Every functional's thermal terms come from rev-vdW-DF2's harmonic phonons (by phonopy), at a fixed volume, with no electronic, magnetic or configurational entropy. Melting, sublimation and other changes of phase are ignored.", "lab_check": "This sort of solid hasn't been checked against measurements here.", "formation_in_eV_an_atom": {"from": "solid Co and O₂ as an ideal gas at 1 bar", "static_energy": {"rev-vdW-DF2": -0.791, "r²SCAN+rVV10": -1.167, "optB88-vdW": -0.906, "RPBE": -0.623}, "agreement_on_that": "The methods agree on the sign, and range over 0.54 eV an atom, or 62% of their mean.", "enthalpy_at_298_K": {"rev-vdW-DF2": -0.786, "r²SCAN+rVV10": -1.162, "optB88-vdW": -0.901, "RPBE": -0.618}, "free_energy_at_200_°C": {"rev-vdW-DF2": -0.607, "r²SCAN+rVV10": -0.983, "optB88-vdW": -0.721, "RPBE": -0.438}, "free_energy_at_300_°C": {"rev-vdW-DF2": -0.57, "r²SCAN+rVV10": -0.946, "optB88-vdW": -0.684, "RPBE": -0.402}, "free_energy_at_400_°C": {"rev-vdW-DF2": -0.534, "r²SCAN+rVV10": -0.91, "optB88-vdW": -0.648, "RPBE": -0.366}}, "in_rev-vdW-DF2": {"space_group": "R3m (160)", "volume_in_Å³_an_atom": 11.06, "shortest_distances_in_Å": {"Co–Co": 3.122, "Co–O": 1.877, "O–O": 3.122}, "structure": {"cell": {"a_Å": 3.179, "b_Å": 3.179, "c_Å": 5.374, "alpha": 90.0, "beta": 107.205, "gamma": 120.0}, "fractional_positions": "Co 0.9988 0.9994 0.9983; O 0.7511 0.3756 0.1267; Co 0.9988 0.4994 0.4983; O 0.7511 0.8756 0.6267"}, "other_forms": [{"space_group": "P6_3mc (186)", "higher_by_eV_an_atom": 0.038}, {"space_group": "R-3m (166)", "higher_by_eV_an_atom": 0.051}], "phonons": {"atoms_in_the_supercell": 44, "highest_in_cm⁻¹_with_no_LO–TO_splitting": 536, "zero_point_energy_in_eV_an_atom": 0.053, "entropy_at_298_K_in_J/K_a_mole_of_formula_units": 56.0}}, "Kohn–Sham_gap_in_eV_on_the_k-mesh,_which_can_miss_the_band_edges_or_a_crossing": {"rev-vdW-DF2": 0.0, "r²SCAN+rVV10": 0.62, "optB88-vdW": 0.09, "RPBE": 0.16}, "moments_in_μB": {"rev-vdW-DF2": {"largest_on_an_atom": 2.15, "net_a_formula_unit": 0.0}, "r²SCAN+rVV10": {"largest_on_an_atom": 2.44, "net_a_formula_unit": 0.0}, "optB88-vdW": {"largest_on_an_atom": 2.18, "net_a_formula_unit": 0.0}, "RPBE": {"largest_on_an_atom": 2.23, "net_a_formula_unit": 0.0}}, "doubts": ["Only collinear magnetic orders that fit this cell were searched. Without a U these functionals describe such a salt's open d shells poorly.", "Some of these results are doubtful; see the notes after them."], "notes_on_the_results": {"doubts": ["2.1% of its modes are imaginary, down to 56i cm⁻¹, so either this structure would distort or the supercell or its k-mesh is too small. They count as 50 cm⁻¹, which makes its entropy doubtful."]}, "run_times": ["rev-vdW-DF2 relaxation of a crystal, 6 runs (4 atoms): 4 to 10 s each on 16 vCPUs (AMD EPYC).", "rev-vdW-DF2 single point, with a search for lower electronic states, 6 runs (4 atoms): 7 to 22 s each on 16 vCPUs (AMD EPYC).", "r²SCAN+rVV10 single point, with a search for lower electronic states (4 atoms): 8 s on 16 vCPUs (AMD EPYC).", "optB88-vdW single point, with a search for lower electronic states (4 atoms): 6 s on 16 vCPUs (AMD EPYC).", "RPBE single point, with a search for lower electronic states (4 atoms): 10 s on 16 vCPUs (AMD EPYC).", "rev-vdW-DF2 forces for phonopy's finite displacements, in the DFT code (44 atoms): 153 s on 16 vCPUs (AMD EPYC)."]}